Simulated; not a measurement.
{"material": "R-3 Pd₂₀Te₇(01-12) on Imma MgB₇(010)", "family": "metals on semiconductors and insulators", "design": {"substrate": "MgB7", "film": "Pd20Te7", "fit": 1}, "method": "One abrupt interface between two stoichiometric slabs in vacuum, at 0 K, with the film strained to the substrate. Indices are on the axes of each space group's standard setting. Each crystal was relaxed beforehand in r²SCAN+rVV10 in VASP. The learned potential PET-MAD ranked its faces and endings, and with D3 chose the arrangement, and but for magnetic metals and some other magnets set the film's thinning and inner displacements and each slab's far face, which DFT holds as they are. r²SCAN+rVV10 in our DFT code (PAW, 480 eV, dipole correction) relaxed up to 6 Å on each side of the interface, and the same atoms of each slab alone, for up to three pairs of endings. The values are those of the pair with the highest work of separation less the cost of its two cuts, which is the potential's less what the bare slabs gain in DFT. Band edges are those of the unstrained bulk crystals in HSE06, plus any spin–orbit shift from r²SCAN in VASP, lined up by the atoms' potentials in each slab's middle, and followed to the interface along any field there.", "check_against_measurements": {"summary": "The barriers were compared with published measurements on 249 pairs, whatever face was measured and with a pair's two barriers related by its measured gap, and were 0.45 eV off for electrons and 0.53 for holes (root mean square), with the largest misses on wide gaps. Their differences between two substrates under one metal beat predicting none, though for electrons only narrowly without the gaps of over 5 eV, but those between two metals on one substrate didn't: they were 0.44 eV off against 0.38, though 70% of those measured at 0.2 eV or more had the right sign. The works were compared with those of 62 pairs, mostly from liquid drops on ceramics or glass and then raised by 28% (the median by which the solid metals' calculated surface energies exceed their liquids' measured surface tensions), and were 0.76 J/m² too high on average, most of all on nitrides, SiC and diamond, and their differences were worse than predicting none (1.04 against 0.54 J/m²). The dipole is unchecked. Where two metals' barriers were calculated to differ by 0.65 eV or more, the measured difference was typically a third of that, so a ranking of metals is the calculation's, and may not hold in real contacts. The 25 electron barriers that were calculated at 0.6 eV or less, with 1.5 eV or more for holes, were 0.5 eV too low on average. About a fifth of the library was added after this comparison: most of its magnets, ordered alloys and semimetals, every crystal of over 24 atoms, and those with Pr, Nd or a noble gas. Eleven electron barriers with those metals, seven of them Cr's, were then 0.77 eV off, or 0.43 without Cr on BN, which was 2.2 eV too low. Three more were stopped unfinished.", "properties": {"electron barrier": {"bar": "missed, with an error in a change of substrate of 0.63 eV, against a bar of 0.40 and 1.31 for predicting no change", "least_change_taken_as_resolved": "0.65 eV"}, "hole barrier": {"bar": "missed, with an error in a change of substrate of 0.80 eV, against a bar of 0.40 and 1.71 for predicting no change", "least_change_taken_as_resolved": "0.8 eV"}}, "failed": {"a barrier's change between two metals on one substrate": "an error of 0.44 eV, against a bar of 0.40 and 0.38 for predicting no change", "work of separation": "an error in a change of 1.04 J/m², against a bar of 0.45 and 0.54 for predicting no change"}}, "known_limit": "Against measurements of liquid metals on crystals with a gap, this method's works of separation did worse than predicting no change. They are those of ideal, clean faces, and can be many times the measured ones, above all on diamond, SiC and nitrides. Our DFT code often warns that a k-mesh, which is shifted off Γ, lacks the crystal's symmetry. For 107 bulk crystals with that warning, the HSE06 gaps were within 0.1 eV of VASP's. Its effect on the slabs is untested.", "warnings": ["Only those faces of MgB₇ that have small cells were tried, so it may have one of lower energy.", "Only those faces of Pd₂₀Te₇ that have small cells were tried, so it may have one of lower energy.", "Nothing tests how far the two crystals would react in time, or whether this interface could be grown. Other faces, endings or oxygen contents can give very different values."], "caution": "Some of these results are doubtful; see the notes after them.", "substrate": {"formula": "MgB7", "space_group": "Imma", "lattice_lengths_A": [5.954, 10.416, 8.092], "face": "(010)", "cells_in_the_ending": 1, "outer_planes_before_relaxing": "Mg₂, B₄ at 1.0 Å, B₁₀ at 1.8 Å (the cut goes through a plane of Mg₄, and leaves it partly filled, with Mg₂)", "on_the_relaxed_bare_face": "each element's outermost atom lies at a depth of 0.0 Å for Mg and 1.5 Å for B", "hse06_gap_eV": 2.15, "r2scan_rvv10_gap_without_spin_orbit_coupling_eV": 1.67, "spin_orbit_coupling_included": false, "bare_ionisation_energy_eV": 4.61, "bare_electron_affinity_eV": 2.46}, "film": {"formula": "Pd20Te7", "space_group": "R-3", "lattice_lengths_A": [11.879, 11.879, 11.262], "face": "(01-12)", "cells_in_the_ending": 1, "outer_planes_before_relaxing": "Pd, PdTe at 0.6 Å, Pd₃Te at 1.1 Å, Pd₂ at 1.5 Å", "on_the_relaxed_bare_face": "each element's outermost atom lies at a depth of 0.0 Å for Pd and 0.3 Å for Te", "note": "The lattice lengths are the unstrained crystal's, and the bare levels the strained film's.", "bare_work_function_eV": 4.67}, "fit": "1 cell of Pd₂₀Te₇(01-12) on 2 of MgB₇(010), with [01-1-1] along [001], in 96.4 Å² and 337 atoms; the film is strained by +3.5% and +0.2% in the plane and −2.4% along its normal", "values": {"electron_barrier_eV": 1.33, "hole_barrier_eV": 0.83, "work_of_separation_J_per_m2": 2.77, "shortest_distance_across_A": 2.07, "interface_dipole_eV": 0.88}, "standard_errors": {"work_of_separation_J_per_m2": 0.04, "electron_barrier_eV": 0.04, "hole_barrier_eV": 0.04, "interface_dipole_eV": 0.1, "shortest_distance_across_A": 0.03}, "definitions": {"electron_barrier_eV": "The substrate's conduction edge less the Fermi level.", "hole_barrier_eV": "The Fermi level less the substrate's valence edge.", "work_of_separation_J_per_m2": "The energy to part the interface into two relaxed slabs, with the film still strained.", "shortest_distance_across_A": "The shortest distance between an atom of the substrate and one of the film.", "interface_dipole_eV": "How far joining raises the film's levels against the substrate's, from where a common vacuum level puts them.", "standard_errors": "Rough allowances for tied endings, a field in a slab, charge in r²SCAN's bands or a semimetal's gap on the k-mesh. They aren't statistical, and leave out the method's own error."}, "search": ["the learned potential PET-MAD, with D3's dispersion, relaxed 96 placings of 3 pairs of endings, and has a work of separation of 2.95 J/m² for this one", "MgB₇ ends, before relaxing and in one cell of its face, in Mg₂, B₄ at 1.0 Å, B₁₀ at 1.8 Å (the cut goes through a plane of Mg₄, and leaves it partly filled, with Mg₂)", "Pd₂₀Te₇ ends, before relaxing and in one cell of its face, in Pd, PdTe at 0.6 Å, Pd₃Te at 1.1 Å, Pd₂ at 1.5 Å"], "other_endings": ["in the same DFT with Pd₂₀Te₇ ending in PdTe, Pd₃Te at 0.6 Å, Pd₂ at 1.1 Å, Pd₃Te at 1.5 Å, which ranks 0.04 J/m² behind: electron barrier 1.25 eV, hole barrier 0.90 eV, dipole +1.07 eV and work of separation 2.68 J/m², with a bare work function of 4.79 eV for Pd₂₀Te₇ and Pd–B nearest across (its joined cell's furthest atom, of Pd, moved 1.32 Å; less sure, for a field in a slab, states deep in a bare slab's gap, a rearranged joined cell and a rearranged bare slab)", "in the same DFT with Pd₂₀Te₇ ending in PdTe, Pd₂Te at 0.3 Å, Pd₂ at 0.8 Å, Pd₃Te at 1.2 Å, which ranks 0.16 J/m² behind: electron barrier 1.27 eV, hole barrier 0.88 eV, dipole +1.08 eV and work of separation 2.65 J/m², with a bare work function of 4.81 eV for Pd₂₀Te₇ and Pd–B nearest across (its joined cell's furthest atom, of Pd, moved 0.93 Å; less sure, for a field in a slab, states deep in a bare slab's gap and a rearranged bare slab)", "another pair of endings ties with the first, in this ranking or in the potential's alone, so its values could have come first"], "bonding": "shortest distance across 2.07 Å (Pd–B, the film's atom first); contacts within 1.17 times their covalent radii and 0.7 Å of both atoms' shortest: Pd–B 8.3 per nm² at 2.07–2.38 Å, Pd–Mg 8.3 per nm² at 2.49–3.07 Å, Te–B 2.1 per nm² at 2.55–2.57 Å, Te–Mg 3.1 per nm² at 2.75–2.97 Å", "structure": {"cell_A": [[0.0, 8.092, 0.0], [-11.909, 0.0, 0.0], [0.0, 0.0, 50.4]], "symbols": "Mg Mg B B B B B B B B B B B B B B B B B B B B B B B B B B B B Mg Mg Mg Mg B B B B B B B B B B B B B B B B B B B B B B B B B B B B Mg Mg Mg Mg B B B B B B B B B B B B B B B B B B B B B B B B B B B B Mg Mg Mg Mg B B B B B B B B B B B B B B B B B B B B B B B B B B B B Mg Mg Mg Mg B B B B B B B B B B B B B B B B B B B B B B B B B B B B Mg Mg Mg Mg B B B B B B B B B B B B B B B B B B B B B B B B B B B B Mg Mg Mg Mg B B B B B B B B B B B B B B B B B B B B B B B B B B B B Mg Mg Mg Mg B B B B B B B B B B B B B B B B B B B B B B B B B B B B Mg Mg Te Pd Te Pd Pd Pd Pd Te Pd Pd Pd Pd Te Pd Pd Pd Pd Te Pd Pd Pd Pd Te Pd Te Pd Pd Te Pd Te Pd Pd Pd Pd Te Pd Pd Pd Pd Te Pd Pd Pd Pd Te Pd Pd Pd Pd Te Pd Te Pd Pd Te Pd Te Pd Pd Pd Pd Te Pd Pd Pd Pd Te Pd Pd Pd Pd Te Pd Pd Pd Pd Te Pd Te Pd Pd", "substrate_atoms": 256, "positions_from_the_learned_potential_A": [[-1.46, 1.99, 7.55], [-5.97, 5.22, 8.02], [-2.96, 4.26, 8.54], [-5.96, 7.85, 8.47], [-3.0, 0.98, 8.92], [-5.93, 3.06, 8.78], [-2.98, 2.67, 9.23], [-5.93, 1.39, 9.22], [-1.5, 3.7, 9.35], [-4.5, 0.35, 9.32], [-4.43, 3.7, 9.32], [-1.46, 0.35, 9.32], [-2.04, 5.39, 9.53], [-5.01, 6.78, 9.54], [-3.9, 5.39, 9.51], [-0.94, 6.77, 9.55], [-3.9, 2.72, 10.82], [-0.93, 1.33, 10.82], [-2.04, 2.72, 10.84], [-5.02, 1.33, 10.81], [-4.44, 4.41, 10.98], [-1.47, 7.73, 10.99], [-1.51, 4.41, 11.0], [-4.48, 7.73, 10.99], [-2.98, 5.47, 11.04], [-5.95, 6.68, 11.05], [-2.98, 7.17, 11.67], [-5.95, 4.97, 11.67], [-2.98, 3.84, 11.89], [-5.95, 0.2, 11.89], [-4.47, 6.07, 12.75], [-1.49, 6.07, 12.75], [-2.98, 1.1, 12.75], [-5.95, 2.95, 12.75], [-5.95, 0.2, 13.62], [-2.98, 3.85, 13.62], [-5.95, 4.98, 13.88], [-2.98, 7.16, 13.88], [-5.95, 6.67, 14.5], [-2.98, 5.47, 14.5], [-4.48, 7.73, 14.54], [-1.51, 4.41, 14.54], [-1.47, 7.73, 14.54], [-4.45, 4.41, 14.54], [-5.03, 1.32, 14.69], [-2.05, 2.72, 14.69], [-0.93, 1.32, 14.69], [-3.9, 2.72, 14.69], [-0.93, 6.77, 16.02], [-3.9, 5.37, 16.02], [-5.03, 6.77, 16.02], [-2.05, 5.37, 16.02], [-1.47, 0.36, 16.17], [-4.45, 3.68, 16.17], [-4.48, 0.36, 16.17], [-1.51, 3.68, 16.17], [-5.95, 1.43, 16.22], [-2.98, 2.62, 16.22], [-5.95, 3.11, 16.83], [-2.98, 0.93, 16.83], [-5.95, 7.89, 17.09], [-2.98, 4.24, 17.09], [-1.49, 2.02, 17.96], [-4.47, 2.02, 17.96], [-5.95, 5.14, 17.96], [-2.98, 7.0, 17.96], [-2.98, 4.24, 18.83], [-5.95, 7.89, 18.83], [-2.98, 0.93, 19.09], [-5.95, 3.11, 19.09], [-2.98, 2.62, 19.7], [-5.95, 1.43, 19.7], [-1.51, 3.68, 19.75], [-4.48, 0.36, 19.75], [-4.45, 3.68, 19.75], [-1.47, 0.36, 19.75], [-2.05, 5.37, 19.9], [-5.03, 6.77, 19.9], [-3.9, 5.37, 19.9], [-0.93, 6.77, 19.9], [-3.9, 2.72, 21.23], [-0.93, 1.32, 21.23], [-2.05, 2.72, 21.23], [-5.03, 1.32, 21.23], [-4.45, 4.41, 21.38], [-1.47, 7.73, 21.38], [-1.51, 4.41, 21.38], [-4.48, 7.73, 21.38], [-2.98, 5.47, 21.43], [-5.95, 6.67, 21.43], [-2.98, 7.16, 22.04], [-5.95, 4.98, 22.04], [-2.98, 3.85, 22.3], [-5.95, 0.2, 22.3], [-4.47, 6.07, 23.17], [-1.49, 6.07, 23.17], [-2.98, 1.1, 23.17], [-5.95, 2.95, 23.17], [-5.94, 0.19, 24.03], [-2.98, 3.85, 24.03], [-5.95, 4.96, 24.24], [-2.98, 7.17, 24.26], [-5.94, 6.66, 24.89], [-2.98, 5.46, 24.88], [-4.48, 7.73, 24.95], [-1.51, 4.4, 24.94], [-1.47, 7.72, 24.93], [-4.46, 4.4, 24.94], [-5.02, 1.32, 25.11], [-2.06, 2.72, 25.1], [-0.94, 1.32, 25.09], [-3.91, 2.72, 25.11], [-0.94, 6.74, 26.39], [-3.92, 5.36, 26.39], [-5.02, 6.75, 26.41], [-2.04, 5.36, 26.38], [-1.48, 0.35, 26.57], [-4.44, 3.68, 26.6], [-4.5, 0.35, 26.61], [-1.51, 3.67, 26.57], [-5.97, 1.38, 26.65], [-2.97, 2.64, 26.67], [-5.97, 3.07, 27.05], [-2.95, 1.01, 27.21], [-5.98, 7.86, 27.44], [-2.98, 4.26, 27.44], [-4.65, 1.95, 28.57], [-3.0, 6.92, 28.04], [-7.41, 1.99, 7.55], [-0.02, 5.22, 8.02], [-8.91, 4.26, 8.54], [-0.01, 7.85, 8.47], [-8.95, 0.98, 8.92], [-11.88, 3.06, 8.78], [-8.94, 2.67, 9.23], [-11.88, 1.39, 9.22], [-7.46, 3.7, 9.35], [-10.45, 0.35, 9.32], [-10.39, 3.7, 9.32], [-7.41, 0.35, 9.32], [-8.0, 5.39, 9.53], [-10.96, 6.78, 9.54], [-9.86, 5.39, 9.51], [-6.89, 6.77, 9.55], [-9.86, 2.72, 10.82], [-6.88, 1.33, 10.82], [-8.0, 2.72, 10.84], [-10.98, 1.33, 10.81], [-10.39, 4.41, 10.98], [-7.43, 7.73, 10.99], [-7.46, 4.41, 11.0], [-10.44, 7.73, 10.99], [-8.93, 5.47, 11.04], [-11.91, 6.68, 11.05], [-8.93, 7.17, 11.67], [-11.91, 4.97, 11.67], [-8.93, 3.84, 11.89], [-11.91, 0.2, 11.89], [-10.42, 6.07, 12.75], [-7.44, 6.07, 12.75], [-8.93, 1.1, 12.75], [-11.91, 2.95, 12.75], [-11.91, 0.2, 13.62], [-8.93, 3.85, 13.62], [-11.91, 4.98, 13.88], [-8.93, 7.16, 13.88], [-11.91, 6.67, 14.5], [-8.93, 5.47, 14.5], [-10.44, 7.73, 14.54], [-7.46, 4.41, 14.54], [-7.43, 7.73, 14.54], [-10.4, 4.41, 14.54], [-10.98, 1.32, 14.69], [-8.0, 2.72, 14.69], [-6.88, 1.32, 14.69], [-9.86, 2.72, 14.69], [-6.88, 6.77, 16.02], [-9.86, 5.37, 16.02], [-10.98, 6.77, 16.02], [-8.0, 5.37, 16.02], [-7.43, 0.36, 16.17], [-10.4, 3.68, 16.17], [-10.44, 0.36, 16.17], [-7.46, 3.68, 16.17], [-11.91, 1.43, 16.22], [-8.93, 2.62, 16.22], [-11.91, 3.11, 16.83], [-8.93, 0.93, 16.83], [-11.91, 7.89, 17.09], [-8.93, 4.24, 17.09], [-7.44, 2.02, 17.96], [-10.42, 2.02, 17.96], [-11.91, 5.14, 17.96], [-8.93, 7.0, 17.96], [-8.93, 4.24, 18.83], [-11.91, 7.89, 18.83], [-8.93, 0.93, 19.09], [-11.91, 3.11, 19.09], [-8.93, 2.62, 19.7], [-11.91, 1.43, 19.7], [-7.46, 3.68, 19.75], [-10.44, 0.36, 19.75], [-10.4, 3.68, 19.75], [-7.43, 0.36, 19.75], [-8.0, 5.37, 19.9], [-10.98, 6.77, 19.9], [-9.86, 5.37, 19.9], [-6.88, 6.77, 19.9], [-9.86, 2.72, 21.23], [-6.88, 1.32, 21.23], [-8.0, 2.72, 21.23], [-10.98, 1.32, 21.23], [-10.4, 4.41, 21.38], [-7.43, 7.73, 21.38], [-7.46, 4.41, 21.38], [-10.44, 7.73, 21.38], [-8.93, 5.47, 21.43], [-11.91, 6.67, 21.43], [-8.93, 7.16, 22.04], [-11.91, 4.98, 22.04], [-8.93, 3.85, 22.3], [-11.91, 0.2, 22.3], [-10.42, 6.07, 23.17], [-7.44, 6.07, 23.17], [-8.93, 1.1, 23.17], [-11.91, 2.95, 23.17], [-0.0, 0.19, 24.03], [-8.94, 3.85, 24.02], [-0.0, 4.96, 24.25], [-8.93, 7.17, 24.24], [-0.0, 6.66, 24.89], [-8.94, 5.47, 24.86], [-10.44, 7.73, 24.94], [-7.46, 4.41, 24.9], [-7.42, 7.72, 24.91], [-10.41, 4.4, 24.94], [-10.99, 1.32, 25.1], [-8.01, 2.71, 25.06], [-6.88, 1.32, 25.08], [-9.88, 2.72, 25.08], [-6.88, 6.74, 26.37], [-9.87, 5.37, 26.39], [-10.97, 6.74, 26.4], [-7.99, 5.37, 26.32], [-7.41, 0.36, 26.52], [-10.39, 3.67, 26.61], [-10.46, 0.34, 26.58], [-7.48, 3.67, 26.52], [-0.03, 1.39, 26.64], [-8.94, 2.63, 26.6], [-0.02, 3.07, 27.13], [-8.89, 1.02, 27.11], [-0.02, 7.86, 27.4], [-8.89, 4.23, 27.38], [-10.73, 1.55, 28.56], [-8.7, 6.95, 27.97], [-9.9, 4.32, 42.85], [-11.13, 6.85, 42.33], [-5.5, 2.78, 42.51], [-10.67, 1.75, 42.22], [-4.63, 5.35, 42.26], [-2.89, 3.23, 42.07], [-7.55, 5.64, 41.9], [-1.29, 1.2, 42.09], [-6.38, 0.34, 41.62], [-1.94, 6.75, 41.53], [-8.06, 2.75, 41.61], [-0.29, 4.07, 41.48], [-8.93, 8.02, 41.34], [-5.76, 4.07, 40.12], [-9.85, 5.48, 40.35], [-4.29, 1.62, 40.29], [-11.86, 0.1, 40.0], [-4.49, 7.06, 40.39], [-10.33, 2.72, 39.73], [-2.97, 4.83, 39.88], [-1.59, 2.32, 39.59], [-6.95, 6.7, 39.37], [-0.45, 5.63, 39.4], [-7.01, 1.6, 39.23], [-8.09, 4.07, 38.99], [-2.46, 7.61, 38.76], [-9.48, 7.77, 38.67], [-3.95, 3.13, 38.1], [-4.87, 5.72, 37.79], [-11.53, 1.57, 37.75], [-4.83, 0.55, 37.73], [-10.34, 4.8, 37.69], [-8.96, 2.24, 37.29], [-1.72, 4.6, 37.32], [-7.36, 0.09, 37.02], [-0.28, 7.1, 37.05], [-7.58, 5.45, 36.84], [-2.13, 1.65, 36.81], [-6.21, 2.78, 36.66], [-3.01, 7.03, 36.17], [-11.71, 3.19, 35.68], [-3.89, 4.32, 35.53], [-10.35, 0.52, 35.5], [-5.75, 6.96, 35.29], [-10.57, 5.87, 35.31], [-4.29, 1.36, 35.01], [-8.97, 3.73, 35.04], [-7.59, 1.17, 34.66], [-1.2, 5.42, 34.62], [-6.4, 4.39, 34.58], [-1.15, 0.25, 34.54], [-2.11, 2.81, 34.24], [-8.32, 6.53, 34.17], [-3.63, 6.67, 33.54], [-9.95, 1.83, 33.32], [-10.84, 4.32, 33.07], [-5.5, 0.61, 32.85], [-10.8, 7.36, 32.98], [-4.47, 4.09, 32.65], [-3.17, 1.6, 32.08], [-7.72, 3.47, 32.49], [-1.48, 7.13, 32.11], [-6.26, 6.23, 32.31], [-1.68, 4.11, 32.09], [-8.01, 0.45, 32.03], [-0.35, 1.43, 31.53], [-8.88, 5.71, 31.56], [-5.78, 2.34, 30.88], [-9.88, 2.73, 30.83], [-3.61, 7.28, 30.58], [-11.66, 5.63, 30.88], [-5.26, 5.1, 30.14], [-10.0, 7.76, 30.28], [-2.36, 1.42, 29.42], [-0.6, 7.61, 29.35], [-7.13, 3.83, 28.86], [-0.48, 3.48, 29.59], [-6.12, 7.66, 29.56], [-8.01, 1.37, 29.48], [-2.92, 4.29, 29.57], [-9.73, 4.93, 29.2]], "relaxed_positions_A": [[-1.46, 1.99, 7.55], [-5.97, 5.22, 8.02], [-2.96, 4.26, 8.54], [-5.96, 7.85, 8.47], [-3.0, 0.98, 8.92], [-5.93, 3.06, 8.78], [-2.98, 2.67, 9.23], [-5.93, 1.39, 9.22], [-1.5, 3.7, 9.35], [-4.5, 0.35, 9.32], [-4.43, 3.7, 9.32], [-1.46, 0.35, 9.32], [-2.04, 5.39, 9.53], [-5.01, 6.78, 9.54], [-3.9, 5.39, 9.51], [-0.94, 6.77, 9.55], [-3.9, 2.72, 10.82], [-0.93, 1.33, 10.82], [-2.04, 2.72, 10.84], [-5.02, 1.33, 10.81], [-4.44, 4.41, 10.98], [-1.47, 7.73, 10.99], [-1.51, 4.41, 11.0], [-4.48, 7.73, 10.99], [-2.98, 5.47, 11.04], [-5.95, 6.68, 11.05], [-2.98, 7.17, 11.67], [-5.95, 4.97, 11.67], [-2.98, 3.84, 11.89], [-5.95, 0.2, 11.89], [-4.47, 6.07, 12.75], [-1.49, 6.07, 12.75], [-2.98, 1.1, 12.75], [-5.95, 2.95, 12.75], [-5.95, 0.2, 13.62], [-2.98, 3.85, 13.62], [-5.95, 4.98, 13.88], [-2.98, 7.16, 13.88], [-5.95, 6.67, 14.5], [-2.98, 5.47, 14.5], [-4.48, 7.73, 14.54], [-1.51, 4.41, 14.54], [-1.47, 7.73, 14.54], [-4.45, 4.41, 14.54], [-5.03, 1.32, 14.69], [-2.05, 2.72, 14.69], [-0.93, 1.32, 14.69], [-3.9, 2.72, 14.69], [-0.93, 6.77, 16.02], [-3.9, 5.37, 16.02], [-5.03, 6.77, 16.02], [-2.05, 5.37, 16.02], [-1.47, 0.36, 16.17], [-4.45, 3.68, 16.17], [-4.48, 0.36, 16.17], [-1.51, 3.68, 16.17], [-5.95, 1.43, 16.22], [-2.98, 2.62, 16.22], [-5.95, 3.11, 16.83], [-2.98, 0.93, 16.83], [-5.95, 7.89, 17.09], [-2.98, 4.24, 17.09], [-1.49, 2.02, 17.96], [-4.47, 2.02, 17.96], [-5.95, 5.14, 17.96], [-2.98, 7.0, 17.96], [-2.98, 4.24, 18.83], [-5.95, 7.89, 18.83], [-2.98, 0.93, 19.09], [-5.95, 3.11, 19.09], [-2.98, 2.62, 19.7], [-5.95, 1.43, 19.7], [-1.51, 3.68, 19.75], [-4.48, 0.36, 19.75], [-4.45, 3.68, 19.75], [-1.47, 0.36, 19.75], [-2.05, 5.37, 19.9], [-5.03, 6.77, 19.9], [-3.9, 5.37, 19.9], [-0.93, 6.77, 19.9], [-3.9, 2.72, 21.23], [-0.93, 1.32, 21.23], [-2.05, 2.72, 21.23], [-5.03, 1.32, 21.23], [-4.45, 4.41, 21.38], [-1.47, 7.73, 21.38], [-1.51, 4.41, 21.38], [-4.48, 7.73, 21.38], [-2.98, 5.47, 21.43], [-5.95, 6.67, 21.43], [-2.98, 7.16, 22.04], [-5.95, 4.98, 22.04], [-2.98, 3.85, 22.3], [-5.95, 0.2, 22.3], [-4.47, 6.07, 23.17], [-1.49, 6.07, 23.17], [-2.98, 1.1, 23.17], [-5.95, 2.95, 23.17], [-5.94, 0.21, 24.05], [-2.98, 3.82, 24.05], [-5.95, 4.97, 24.27], [-2.98, 7.15, 24.3], [-5.94, 6.67, 24.9], [-2.98, 5.45, 24.9], [-4.48, 7.73, 24.97], [-1.51, 4.39, 24.96], [-1.47, 7.73, 24.96], [-4.46, 4.4, 24.96], [-5.02, 1.32, 25.15], [-2.05, 2.71, 25.13], [-0.94, 1.32, 25.13], [-3.91, 2.71, 25.15], [-0.94, 6.74, 26.4], [-3.92, 5.36, 26.41], [-5.02, 6.75, 26.43], [-2.04, 5.35, 26.4], [-1.48, 0.35, 26.6], [-4.44, 3.69, 26.63], [-4.5, 0.35, 26.63], [-1.51, 3.67, 26.59], [-5.98, 1.37, 26.69], [-2.96, 2.64, 26.7], [-5.98, 3.06, 27.09], [-2.95, 1.01, 27.25], [-5.98, 7.85, 27.48], [-2.98, 4.26, 27.47], [-4.67, 1.93, 28.58], [-2.99, 6.91, 28.06], [-7.41, 1.99, 7.55], [-0.02, 5.22, 8.02], [-8.91, 4.26, 8.54], [-0.01, 7.85, 8.47], [-8.95, 0.98, 8.92], [-11.88, 3.06, 8.78], [-8.94, 2.67, 9.23], [-11.88, 1.39, 9.22], [-7.46, 3.7, 9.35], [-10.45, 0.35, 9.32], [-10.39, 3.7, 9.32], [-7.41, 0.35, 9.32], [-8.0, 5.39, 9.53], [-10.96, 6.78, 9.54], [-9.86, 5.39, 9.51], [-6.89, 6.77, 9.55], [-9.86, 2.72, 10.82], [-6.88, 1.33, 10.82], [-8.0, 2.72, 10.84], [-10.98, 1.33, 10.81], [-10.39, 4.41, 10.98], [-7.43, 7.73, 10.99], [-7.46, 4.41, 11.0], [-10.44, 7.73, 10.99], [-8.93, 5.47, 11.04], [-11.91, 6.68, 11.05], [-8.93, 7.17, 11.67], [-11.91, 4.97, 11.67], [-8.93, 3.84, 11.89], [-11.91, 0.2, 11.89], [-10.42, 6.07, 12.75], [-7.44, 6.07, 12.75], [-8.93, 1.1, 12.75], [-11.91, 2.95, 12.75], [-11.91, 0.2, 13.62], [-8.93, 3.85, 13.62], [-11.91, 4.98, 13.88], [-8.93, 7.16, 13.88], [-11.91, 6.67, 14.5], [-8.93, 5.47, 14.5], [-10.44, 7.73, 14.54], [-7.46, 4.41, 14.54], [-7.43, 7.73, 14.54], [-10.4, 4.41, 14.54], [-10.98, 1.32, 14.69], [-8.0, 2.72, 14.69], [-6.88, 1.32, 14.69], [-9.86, 2.72, 14.69], [-6.88, 6.77, 16.02], [-9.86, 5.37, 16.02], [-10.98, 6.77, 16.02], [-8.0, 5.37, 16.02], [-7.43, 0.36, 16.17], [-10.4, 3.68, 16.17], [-10.44, 0.36, 16.17], [-7.46, 3.68, 16.17], [-11.91, 1.43, 16.22], [-8.93, 2.62, 16.22], [-11.91, 3.11, 16.83], [-8.93, 0.93, 16.83], [-11.91, 7.89, 17.09], [-8.93, 4.24, 17.09], [-7.44, 2.02, 17.96], [-10.42, 2.02, 17.96], [-11.91, 5.14, 17.96], [-8.93, 7.0, 17.96], [-8.93, 4.24, 18.83], [-11.91, 7.89, 18.83], [-8.93, 0.93, 19.09], [-11.91, 3.11, 19.09], [-8.93, 2.62, 19.7], [-11.91, 1.43, 19.7], [-7.46, 3.68, 19.75], [-10.44, 0.36, 19.75], [-10.4, 3.68, 19.75], [-7.43, 0.36, 19.75], [-8.0, 5.37, 19.9], [-10.98, 6.77, 19.9], [-9.86, 5.37, 19.9], [-6.88, 6.77, 19.9], [-9.86, 2.72, 21.23], [-6.88, 1.32, 21.23], [-8.0, 2.72, 21.23], [-10.98, 1.32, 21.23], [-10.4, 4.41, 21.38], [-7.43, 7.73, 21.38], [-7.46, 4.41, 21.38], [-10.44, 7.73, 21.38], [-8.93, 5.47, 21.43], [-11.91, 6.67, 21.43], [-8.93, 7.16, 22.04], [-11.91, 4.98, 22.04], [-8.93, 3.85, 22.3], [-11.91, 0.2, 22.3], [-10.42, 6.07, 23.17], [-7.44, 6.07, 23.17], [-8.93, 1.1, 23.17], [-11.91, 2.95, 23.17], [-0.0, 0.21, 24.05], [-8.94, 3.83, 24.05], [-0.0, 4.97, 24.29], [-8.93, 7.16, 24.28], [-0.0, 6.67, 24.9], [-8.94, 5.46, 24.88], [-10.44, 7.73, 24.96], [-7.46, 4.4, 24.92], [-7.41, 7.73, 24.94], [-10.41, 4.4, 24.96], [-10.99, 1.32, 25.14], [-8.01, 2.71, 25.1], [-6.87, 1.32, 25.11], [-9.88, 2.71, 25.12], [-6.87, 6.74, 26.39], [-9.86, 5.37, 26.42], [-10.98, 6.74, 26.42], [-7.98, 5.36, 26.34], [-7.41, 0.36, 26.55], [-10.39, 3.67, 26.64], [-10.46, 0.33, 26.61], [-7.47, 3.67, 26.55], [-0.04, 1.38, 26.68], [-8.94, 2.62, 26.63], [-0.02, 3.06, 27.16], [-8.89, 1.01, 27.15], [-0.03, 7.83, 27.44], [-8.88, 4.23, 27.39], [-10.73, 1.55, 28.6], [-8.61, 6.95, 28.04], [-9.91, 4.36, 42.87], [-11.14, 6.89, 42.35], [-5.51, 2.83, 42.53], [-10.69, 1.79, 42.23], [-4.64, 5.4, 42.28], [-2.91, 3.28, 42.08], [-7.57, 5.69, 41.92], [-1.31, 1.24, 42.11], [-6.4, 0.38, 41.64], [-1.95, 6.79, 41.54], [-8.08, 2.8, 41.62], [-0.31, 4.11, 41.49], [-8.94, 8.06, 41.36], [-5.78, 4.12, 40.14], [-9.87, 5.52, 40.37], [-4.31, 1.66, 40.31], [-11.88, 0.15, 40.02], [-4.51, 7.1, 40.4], [-10.34, 2.76, 39.75], [-2.99, 4.87, 39.89], [-1.61, 2.37, 39.6], [-6.97, 6.75, 39.39], [-0.46, 5.67, 39.42], [-7.02, 1.65, 39.24], [-8.1, 4.12, 39.01], [-2.48, 7.66, 38.78], [-9.5, 7.82, 38.68], [-3.97, 3.17, 38.12], [-4.89, 5.76, 37.81], [-11.55, 1.62, 37.77], [-4.84, 0.59, 37.74], [-10.35, 4.85, 37.7], [-8.98, 2.29, 37.31], [-1.74, 4.65, 37.34], [-7.38, 0.14, 37.04], [-0.29, 7.14, 37.07], [-7.59, 5.49, 36.86], [-2.15, 1.7, 36.83], [-6.22, 2.83, 36.68], [-3.03, 7.08, 36.19], [-11.73, 3.23, 35.69], [-3.91, 4.36, 35.55], [-10.37, 0.56, 35.51], [-5.77, 7.0, 35.31], [-10.59, 5.92, 35.33], [-4.31, 1.4, 35.03], [-8.99, 3.77, 35.06], [-7.61, 1.22, 34.67], [-1.22, 5.46, 34.63], [-6.42, 4.44, 34.6], [-1.17, 0.29, 34.56], [-2.14, 2.85, 34.28], [-8.34, 6.54, 34.16], [-3.64, 6.71, 33.56], [-9.96, 1.86, 33.33], [-10.82, 4.38, 33.09], [-5.51, 0.6, 32.86], [-10.79, 7.38, 32.99], [-4.38, 4.12, 32.65], [-3.11, 1.48, 32.18], [-7.71, 3.43, 32.55], [-1.46, 7.15, 32.19], [-6.24, 6.2, 32.36], [-1.6, 4.08, 32.11], [-8.02, 0.46, 32.08], [-0.32, 1.47, 31.55], [-8.89, 5.64, 31.49], [-5.74, 2.37, 30.91], [-9.87, 2.83, 30.84], [-3.57, 7.21, 30.62], [-11.66, 5.63, 30.87], [-5.28, 5.08, 30.19], [-10.01, 7.79, 30.32], [-2.41, 1.45, 29.53], [-0.63, 7.65, 29.42], [-7.17, 3.82, 28.9], [-0.51, 3.45, 29.64], [-6.06, 7.72, 29.64], [-8.01, 1.35, 29.54], [-2.93, 4.35, 29.63], [-9.8, 4.98, 29.12]], "largest_force_eV_per_A": 0.024}, "notes_on_the_results": {"warnings": ["The slab of MgB₇ carries a field, by which its levels are put 0.26 eV higher at the interface than in its middle. The values are less sure for that.", "Alone, the slab of MgB₇ has states deep in its gap, as a face that isn't fully reconstructed does. Its bare levels, the dipole and the work may therefore be far from a real surface's, and so may the line-up where the crystals hardly bond.", "The joined cell has rearranged, moving an atom of Pd in Pd₂₀Te₇ by 1.4 Å, and another search could end elsewhere.", "Alone, the slab of MgB₇ has rearranged, moving an atom of Mg by 1.7 Å. Its bare levels are that slab's, and the work is measured against it."]}, "run_times": ["structure search with the learned potential PET-MAD and D3 (337 atoms): 2,511 s on 16 vCPUs (AMD EPYC).", "r²SCAN+rVV10 potentials and edges of a bulk crystal in our DFT code (32 atoms): 11 s on 16 vCPUs (Intel Xeon).", "HSE06 band edges of a bulk crystal in our DFT code (32 atoms): 22 s on 16 vCPUs (Intel Xeon).", "r²SCAN+rVV10 relaxation of a slab in our DFT code, 7 runs (81 to 337 atoms): 169 to 1,617 s each on 16 vCPUs (AMD EPYC, Intel Xeon).", "r²SCAN+rVV10 single point of a slab in our DFT code, 3 runs (337 atoms): 554 to 838 s each on 60 vCPUs (AMD EPYC, Intel Xeon).", "r²SCAN+rVV10 single point of a slab in our DFT code, 4 runs (81 to 256 atoms): 179 to 279 s each on 16 vCPUs (AMD EPYC, Intel Xeon)."]}